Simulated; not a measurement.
{"property": "structure and energy of a dislocation's core", "host": "GaP", "host_structure": "zinc-blende", "dislocation": "Frank partial of vacancy type", "burgers_vector": "1/3⟨111⟩, 3.15 Å long", "line": "⟨110⟩", "fault_plane": "{111}", "form": "5/7 ring, with every atom fourfold (rings as seen along the line)", "series": "The Frank partial of vacancy type by host and by form, and the dislocations of GaP.", "cell": "A periodic cell of 308 atoms, 7.7 Å long along the line, has two straight dislocations of opposite sign, joined by a ribbon of intrinsic stacking fault. Each lies 16 Å from the nearest other, and the cell was strained to cancel its mean stress, except along the line. The two cores are chemically unlike, and can carry opposite charges, which shifts each one's electrostatic potential.", "method": "Plane-wave PAW DFT, at 0 K, with no vibrations or spin–orbit coupling. Every run has a cutoff of 330 eV (the middle of its fade, and below the program's default for many elements) and Gaussian smearing of 0.01 eV. r²SCAN relaxed the structures, at its own lattice. The values in HSE06 and a dielectric-dependent r²SCAN hybrid (10.7% exact exchange, which is 1/ε∞ in r²SCAN) are single points on those. Each supercell's energy follows the DFT code's search for lower electronic states, magnetic ones included. Forces are under 0.005 eV/Å on a 1×1×2 k-mesh that is shifted by a quarter step. The final energies and bands are on Γ-centred meshes, of 1×1×6 in r²SCAN, and 1×1×4 in HSE06 and the dielectric-dependent r²SCAN hybrid.", "search": "Classical potentials, fitted to other crystals of this sort or to this one, relaxed 7346 starts from elasticity, some after heating. DFT relaxed 3 of their low or well-known forms. The learned potential PET-MAD then relaxed 480 random leaps from the lowest, and DFT relaxed 3 of its other forms. Only neutral, stoichiometric cells of this period were tried.", "definition": "Energies are for each Å of one dislocation, as the mean of the two. The excess is over the same atoms in the perfect crystal, and depends on this cell. The core's energy is that less the array's anisotropic elastic energy and the fault's, such that a lone dipole of width d along x has 2 E_core + 2 K ln(d/b) + γd. So it depends on the choice of b as the core's radius. The excess volume is the cell's over the crystal's for the same atoms, at the crystal's length along the line. It includes the change that would cancel the relaxation's leftover stress, by linear elasticity. Forms are compared by the core's energy, with r²SCAN's elastic and fault energies in every method.", "known_errors": "This kind of calculation missed its check against measurements. Only 4 of 11 HSE06 level depths were within a factor of 1.5 (median error 61%), and those of partials in CdTe, ZnSe and GaN, which charge each other in these cells, were 680–850% too deep. r²SCAN matched 9 of 11 imaged forms, no better than guessing, missing AlN's edge and GaN's mixed core. Two spacings in CdTe were 1% and 11% too wide. Energies and bond lengths are unchecked. For the lowest forms of 12 partials and Lomer dislocations, a cell with 1.8 times the atoms changed the core's energy by 0.005 eV/Å (2%) on average, and the array's HSE06 gap by 0.05 eV (5%). Split and metallic cores can change several times as much. In 19 random cases, twice as many leaps from another seed found a lower form twice, by up to 0.015 eV/Å (4%), and once missed the first search's, by 0.07 eV/Å (12%). In 58 tests of r²SCAN, PBEsol and RPBE on small cells, these settings gave forces within 0.5% of those at 600 eV with the default cores.", "doubts": ["Some of these results are doubtful; see the notes after them."], "excess_energy_eV_per_ang": {"r²SCAN": 1.237, "HSE06": 1.249, "dielectric-dependent r²SCAN hybrid": 1.288}, "agreement": "They span 0.051 eV/Å, or 4% of their mean size.", "in_r²SCAN": {"core_energy_eV_per_ang": 0.956, "elastic_energy_eV_per_ang": 0.246, "prefactor_K_eV_per_ang": 0.384, "fault_energy_mJ_per_m2": 47, "excess_volume_ang3_per_ang": 1.4, "crystal": {"lattice_ang": {"a": 5.452}, "stiffness_GPa": {"C11": 142, "C12": 61, "C44": 73}}}, "forms": {"energy_over_r²SCAN's_lowest_form_eV_per_ang": {"a bonding that the learned potential proposed, split or spread over 7 Å": {"r²SCAN": 0.0, "HSE06": 0.0, "dielectric-dependent r²SCAN hybrid": 0.0}, "a bonding that a classical potential proposed, split or spread over 7 Å": {"r²SCAN": 0.055, "HSE06": 0.058, "dielectric-dependent r²SCAN hybrid": 0.057}, "5/7 ring, with every atom fourfold (rings as seen along the line)": {"r²SCAN": 0.176, "HSE06": 0.2, "dielectric-dependent r²SCAN hybrid": 0.194}}, "agreement": "No method puts another form more than 0.005 eV/Å below r²SCAN's lowest.", "caution": "Some of these results are doubtful; see the notes after them.", "notes_on_the_results": {"caution": ["The forms' two cores ended from 21 to 24 Å apart along x. The elastic term makes up for that only roughly: one 60° core of Si differed by 0.06 eV/Å (18%) between 17 and 21 Å."]}}, "Kohn_Sham_levels": {"about": "In eV above the perfect crystal's valence edge, as the potential at the atoms farthest from the cores places it, and at the mesh's k-points. They include the shifts from the array's strain and its fault. Where has_gap is false, bands overlap or are partly filled. bands has up to four filled and four empty ones that reach into the gap (in a magnetic cell each is one spin's), each as its lowest and highest level, its filling, and at its end nearest mid-gap its shares within 2.3 bonds of the Ga core and the P core (where an even spread gives 0.11).", "r²SCAN": {"crystal's_gap": 1.85, "highest_filled_level": 0.77, "lowest_empty_level": 0.76, "has_gap": false, "sum_of_the_moments'_sizes_muB": 0.81}, "HSE06": {"crystal's_gap": 2.23, "highest_filled_level": 1.12, "lowest_empty_level": 1.15, "has_gap": false, "sum_of_the_moments'_sizes_muB": 0.37, "bands": [[0.15, 0.87, 1.0, 0.87, 0.0], [0.16, 0.96, 1.0, 0.88, 0.0], [0.26, 1.01, 1.0, 0.88, 0.0], [0.28, 1.15, 0.76, 0.88, 0.0], [1.12, 1.43, 0.24, 0.0, 0.88], [1.27, 1.54, 0.0, 0.0, 0.87], [1.43, 2.01, 0.0, 0.0, 0.9], [1.54, 2.06, 0.0, 0.0, 0.9]]}, "dielectric-dependent r²SCAN hybrid": {"crystal's_gap": 2.35, "highest_filled_level": 1.03, "lowest_empty_level": 1.25, "has_gap": true, "sum_of_the_moments'_sizes_muB": 1.05}}, "structure_in_r²SCAN": {"about": "z is along the line, and y normal to {111}. The atoms nearest to a core are given as element, x, y and z in Å from its middle, and Löwdin charge in e (less the cell's mean). Atoms count as bonded within 1.2 times the crystal's bond, and like ones that share no unlike neighbour within 1.22 times their covalent radii's sum and 1.4 bonds (1.5 if both lack a neighbour). A core is named after the element of most of its oddly bonded atoms.", "cell_ang": [[21.33, -20.13, -2.16], [19.02, 20.13, 1.7], [0.0, 0.0, 7.71]], "Ga core": {"period_ang": 3.86, "in_7.71_ang_of_line": {"rings_of_3_4_5_or_7_atoms": {"5": 4, "7": 6}, "atoms_without_their_four_usual_neighbours": {"Ga bonded to 2 Ga and 2 P": 4}}, "shortest_and_longest_bonds_ang": {"Ga–P": [2.28, 2.59], "Ga–Ga": [2.5, 2.58]}, "least_and_greatest_bond_angle_deg": [81, 140], "least_and_greatest_Voronoi_volume_percent_over_the_crystal's": [-8.9, 11.6], "electron's_potential_energy_around_it_over_the_far_atoms'_eV": 0.12, "atoms": ["Ga -0.81 -0.56 2.63 0.04", "Ga -0.81 -0.56 6.49 0.04", "Ga -1.50 0.94 4.51 0.00", "Ga -1.50 0.94 0.66 0.00", "P 1.15 -1.42 3.67 -0.13", "P 1.15 -1.42 7.52 -0.13", "Ga 2.15 -0.34 1.77 0.13", "Ga 2.15 -0.34 5.63 0.13", "P 2.00 2.24 5.86 -0.12", "P 2.00 2.24 2.00 -0.12", "P -2.40 -2.25 2.21 -0.11", "P -2.40 -2.25 6.07 -0.11", "P -1.31 3.21 4.17 -0.09", "P -1.31 3.21 0.31 -0.09", "Ga 1.02 3.36 0.11 0.12", "Ga 1.02 3.36 3.97 0.12", "P -3.75 0.56 4.21 -0.09", "P -3.75 0.56 0.35 -0.09", "Ga -3.62 -1.72 4.15 0.10", "Ga -3.62 -1.72 0.29 0.10", "Ga 1.04 -3.89 0.00 0.13", "Ga 1.04 -3.89 3.86 0.13"]}, "P core": {"period_ang": 3.86, "in_7.71_ang_of_line": {"rings_of_3_4_5_or_7_atoms": {"5": 4, "7": 6}, "atoms_without_their_four_usual_neighbours": {"P bonded to 2 Ga and 2 P": 4}}, "shortest_and_longest_bonds_ang": {"Ga–P": [2.27, 2.53], "P–P": [2.15, 2.6]}, "least_and_greatest_bond_angle_deg": [85, 136], "least_and_greatest_Voronoi_volume_percent_over_the_crystal's": [-10.3, 9.7], "electron's_potential_energy_around_it_over_the_far_atoms'_eV": -0.02, "atoms": ["P 0.41 0.08 3.16 0.00", "P 0.41 0.08 7.01 0.03", "P 1.06 -1.14 1.50 0.05", "P 1.06 -1.14 5.36 0.01", "Ga -1.64 0.84 5.97 0.11", "Ga -1.64 0.84 2.12 0.09", "P -2.72 -0.16 4.02 -0.11", "P -2.72 -0.16 0.17 -0.11", "Ga 2.06 1.80 3.45 0.07", "Ga 2.06 1.80 7.31 0.07", "Ga 3.34 -0.88 1.58 0.07", "Ga 3.34 -0.88 5.44 0.07", "Ga 0.79 -3.45 5.67 0.09", "Ga 0.79 -3.45 1.81 0.09", "P 3.27 1.39 1.54 -0.09", "P 3.27 1.39 5.40 -0.09", "P -1.50 3.35 5.74 -0.12", "P -1.50 3.35 1.88 -0.13", "Ga -2.57 -2.68 3.88 0.13", "Ga -2.57 -2.68 0.02 0.13", "P -1.54 -3.73 5.78 -0.12", "P -1.54 -3.73 1.92 -0.12", "P 1.77 4.09 3.67 -0.09", "P 1.77 4.09 7.53 -0.09"]}}, "notes_on_the_results": {"doubts": ["In r²SCAN this cell has little or no gap, so its energy and structure may depend on the few k-points along the line, and a hybrid's gap or moments there can be false.", "The DFT code warned of cancelled_moments in the dielectric-dependent r²SCAN hybrid.", "The DFT code warned of gap_may_close in the dielectric-dependent r²SCAN hybrid."]}, "run_times": ["r²SCAN relaxations of a clean dipole's atoms and cell, in the DFT code, 3 runs (308 to 312 atoms): 1,090 to 4,326 s each on 16 vCPUs (AMD EPYC).", "r²SCAN band edges of a clean dipole, in the DFT code, 2 runs (308 atoms): 702 to 1,597 s each on 16 vCPUs (AMD EPYC).", "r²SCAN band edges of a clean dipole, in the DFT code (308 atoms): 205 s on one H100.", "r²SCAN single point of a clean dipole, with a search for lower electronic states, in the DFT code (308 atoms): 92 s on one H200.", "HSE06 single point of a clean dipole, with a search for lower electronic states, in the DFT code (308 atoms): 144 s on one H200.", "dielectric-dependent r²SCAN hybrid single point of a clean dipole, with a search for lower electronic states, in the DFT code (308 atoms): 704 s on one H100.", "r²SCAN relaxations of the stacking fault alone, in the DFT code (12 atoms): 72 s on 8 vCPUs (AMD EPYC).", "a search for other forms of the cores, with the learned potential PET-MAD, 3 runs (308 to 312 atoms): 365 to 377 s each on 16 vCPUs (Intel Xeon).", "r²SCAN single point of the perfect supercell, with a search for lower electronic states, in the DFT code (336 atoms): 23 s on one H200.", "HSE06 single point of the perfect supercell, with a search for lower electronic states, in the DFT code (336 atoms): 47 s on one H200.", "dielectric-dependent r²SCAN hybrid single point of the perfect supercell, with a search for lower electronic states, in the DFT code (336 atoms): 74 s on one H100.", "r²SCAN relaxations of a clean dipole's atoms and cell, in the DFT code, which lacked memory, which ended unfinished: 896 s on 16 vCPUs (AMD EPYC).", "r²SCAN relaxations of a clean dipole's atoms and cell, in the DFT code (308 atoms): 434 s on 32 vCPUs (AMD EPYC)."]}